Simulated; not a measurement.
{"series": "Guests at the Σ19 (331)[1-10] symmetric tilt boundary of Al (fcc)", "what_changes": "the guest", "about": "These values are gathered from the members' own records, and the series may have further members that aren't given here. A pair of members is compared in the methods that have both. The methods disagree on it if two put it in opposite orders, each by more than any stated margin, and it's otherwise too close to tell if one is within that margin. Signs are counted likewise. A percentage is null where the mean size is within the margin. Agreement between methods doesn't show that they're right.", "quantities": [{"quantity": "segregation energy, in eV: the guest's lowest form at the boundary less its lowest in the bulk, so negative where it's bound", "methods_and_checks": ["r²SCAN relaxations, from a learned potential's search, with the other methods as single points on those structures, scaled to their own lattices. They're at 0 K, with one guest in a small periodic cell. In our tests on 14 cases in metals, twice the area moved the lowest segregation energy by 0.04 eV on average (6% of the mean size, and at most 0.20 eV), and the change in the work of separation by 0.05 eV on average (5% of the mean size, and at most 0.39 eV). Harder searches on other potentials found a form over 0.05 eV lower, in the bulk or at the boundary, in none of 40 random cases, and on the faces in 1 of 40. This sort missed its lab check, of segregation energies in metals. Differences between guests' enthalpies in one metal were off by 0.43 eV, or 139% of their measured size. The median of three of our higher-energy boundaries stood for a polycrystal. Ours is the lowest site's energy at 0 K, while a measurement is made hot, and averages over many sites."], "members": [{"member": "Mg", "r²SCAN": -0.26, "PBEsol": -0.22, "RPBE": -0.23}, {"member": "Si", "r²SCAN": -0.34, "PBEsol": -0.26, "RPBE": -0.25}, {"member": "Ti", "note": "In our tests transition metals in aluminium still felt their images in cells of this size, so the values may be off by about 0.1 eV, which can be all of a weak binding.", "r²SCAN": -0.08, "PBEsol": -0.05, "RPBE": -0.05}, {"member": "Cu", "r²SCAN": -0.35, "PBEsol": -0.4, "RPBE": -0.29}], "agreement": {"margin": 0.05, "all methods": {"on_each_member's_sign": {"agree": 3, "disagree": 0, "too_close_to_tell": 1}, "on_each_pair's_order": {"agree": 4, "disagree": 0, "too_close_to_tell": 2}}, "PBEsol against r²SCAN": {"on_each_member's_sign": {"agree": 3, "disagree": 0, "too_close_to_tell": 1}, "on_each_pair's_order": {"agree": 4, "disagree": 0, "too_close_to_tell": 2}, "mean_difference": 0.025, "mean_absolute_difference_as_percent_of_the_mean_size": 19.4, "mean_absolute_difference_in_changes_between_members_as_percent_of_their_mean_size": 44.9}, "RPBE against r²SCAN": {"on_each_member's_sign": {"agree": 3, "disagree": 0, "too_close_to_tell": 1}, "on_each_pair's_order": {"agree": 4, "disagree": 0, "too_close_to_tell": 2}, "mean_difference": 0.0525, "mean_absolute_difference_as_percent_of_the_mean_size": 20.4, "mean_absolute_difference_in_changes_between_members_as_percent_of_their_mean_size": 23.6}}}, {"quantity": "change in the ideal work of separation, in eV for each guest, when the boundary is parted into two free faces, with the guest in its lowest form on or just under either face", "methods_and_checks": ["r²SCAN relaxations, from a learned potential's search, with the other methods as single points on those structures, scaled to their own lattices. They're at 0 K, with one guest in a small periodic cell. In our tests on 14 cases in metals, twice the area moved the lowest segregation energy by 0.04 eV on average (6% of the mean size, and at most 0.20 eV), and the change in the work of separation by 0.05 eV on average (5% of the mean size, and at most 0.39 eV). Harder searches on other potentials found a form over 0.05 eV lower, in the bulk or at the boundary, in none of 40 random cases, and on the faces in 1 of 40. This sort passed its lab check, of the sign of a guest's effect on cohesion in metals. Most of those measurements are loose, and the size of the change is unchecked."], "members": [{"member": "Mg", "r²SCAN": -0.26, "PBEsol": -0.27, "RPBE": -0.2}, {"member": "Si", "r²SCAN": -0.19, "PBEsol": -0.09, "RPBE": -0.21}, {"member": "Ti", "note": "In our tests transition metals in aluminium still felt their images in cells of this size, so the values may be off by about 0.1 eV, which can be all of a weak binding.", "r²SCAN": -0.06, "PBEsol": 0.01, "RPBE": 0.01}, {"member": "Cu", "r²SCAN": 0.23, "PBEsol": 0.28, "RPBE": 0.12}], "agreement": {"margin": 0.05, "all methods": {"on_each_member's_sign": {"agree": 3, "disagree": 0, "too_close_to_tell": 1}, "on_each_pair's_order": {"agree": 5, "disagree": 0, "too_close_to_tell": 1}}, "PBEsol against r²SCAN": {"on_each_member's_sign": {"agree": 3, "disagree": 0, "too_close_to_tell": 1}, "on_each_pair's_order": {"agree": 6, "disagree": 0}, "mean_difference": 0.0525, "mean_absolute_difference_as_percent_of_the_mean_size": 31.1, "mean_absolute_difference_in_changes_between_members_as_percent_of_their_mean_size": 21.9}, "RPBE against r²SCAN": {"on_each_member's_sign": {"agree": 3, "disagree": 0, "too_close_to_tell": 1}, "on_each_pair's_order": {"agree": 5, "disagree": 0, "too_close_to_tell": 1}, "mean_difference": 0.0, "mean_absolute_difference_as_percent_of_the_mean_size": 35.1, "mean_absolute_difference_in_changes_between_members_as_percent_of_their_mean_size": 38.8}}}]}